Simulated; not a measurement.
{"series": "Ordered monolayers: R = 1H,1H,2H,2H-perfluorohexyl; Si–H* + R–CH=CH₂ → Si–CH₂CH₂R*", "what_changes": "the face", "about": "These values are gathered from the members' own records, and the series may have further members that aren't given here. A pair of members is compared in the methods that have both. The methods disagree on it if two put it in opposite orders, each by more than any stated margin, and it's otherwise too close to tell if one is within that margin. Signs are counted likewise. A percentage is null where the mean size is within the margin. Agreement between methods doesn't show that they're right.", "quantities": [{"quantity": "the energy of the equation, per molecule, in eV", "methods_and_checks": ["Plane-wave PAW DFT in VASP 6.6.1, at 0 K with no vibrations. rev-vdW-DF2 relaxed the structures, and r²SCAN+rVV10, optB88-vdW and BEEF-vdW are single points on those. Each member's value is that of its density nearest to close packing, of up to three, leaving out any so crowded that a sparser layer is over 0.1 eV lower per molecule and lower even per area, and if possible any with an unbound molecule. Its note gives that density, which also moves its values. These calculations missed our marks against measured monolayers, as their changes of work function are off by 69 to 87%, mostly too negative, and their energies are unchecked. A second, harder search of 55 random layers found a packing over 0.1 eV lower for 3 of them, by up to 0.3 eV (16%). It moved their changes of work function, which depend strongly on the packing, by about 0.14 eV (12%) on average, and by up to 1.6 eV."], "members": [{"member": "Si(100)-(2×1), with one H on each dimer atom", "note": "At 2.26 molecules per nm².", "rev-vdW-DF2": -1.88, "r²SCAN+rVV10": -2.01, "optB88-vdW": -2.12, "BEEF-vdW": -1.74}, {"member": "Si(111), with one H on each top Si atom", "note": "At 2.61 molecules per nm².", "rev-vdW-DF2": -1.82, "r²SCAN+rVV10": -1.93, "optB88-vdW": -2.07, "BEEF-vdW": -1.66}], "agreement": {"margin": 0.1, "all methods": {"on_each_member's_sign": {"agree": 2, "disagree": 0}, "on_each_pair's_order": {"agree": 0, "disagree": 0, "too_close_to_tell": 1}}, "r²SCAN+rVV10 against rev-vdW-DF2": {"on_each_member's_sign": {"agree": 2, "disagree": 0}, "on_each_pair's_order": {"agree": 0, "disagree": 0, "too_close_to_tell": 1}, "mean_difference": -0.12, "mean_absolute_difference_as_percent_of_the_mean_size": 6.5, "mean_absolute_difference_in_changes_between_members_as_percent_of_their_mean_size": null}, "optB88-vdW against rev-vdW-DF2": {"on_each_member's_sign": {"agree": 2, "disagree": 0}, "on_each_pair's_order": {"agree": 0, "disagree": 0, "too_close_to_tell": 1}, "mean_difference": -0.245, "mean_absolute_difference_as_percent_of_the_mean_size": 13.2, "mean_absolute_difference_in_changes_between_members_as_percent_of_their_mean_size": null}, "BEEF-vdW against rev-vdW-DF2": {"on_each_member's_sign": {"agree": 2, "disagree": 0}, "on_each_pair's_order": {"agree": 0, "disagree": 0, "too_close_to_tell": 1}, "mean_difference": 0.15, "mean_absolute_difference_as_percent_of_the_mean_size": 8.1, "mean_absolute_difference_in_changes_between_members_as_percent_of_their_mean_size": null}}}, {"quantity": "the change of work function, in eV", "methods_and_checks": ["Plane-wave PAW DFT in VASP 6.6.1, at 0 K with no vibrations. rev-vdW-DF2 relaxed the structures, and r²SCAN+rVV10, optB88-vdW and BEEF-vdW are single points on those. Each member's value is that of its density nearest to close packing, of up to three, leaving out any so crowded that a sparser layer is over 0.1 eV lower per molecule and lower even per area, and if possible any with an unbound molecule. Its note gives that density, which also moves its values. These calculations missed our marks against measured monolayers, as their changes of work function are off by 69 to 87%, mostly too negative, and their energies are unchecked. A second, harder search of 55 random layers found a packing over 0.1 eV lower for 3 of them, by up to 0.3 eV (16%). It moved their changes of work function, which depend strongly on the packing, by about 0.14 eV (12%) on average, and by up to 1.6 eV."], "members": [{"member": "Si(100)-(2×1), with one H on each dimer atom", "note": "At 2.26 molecules per nm².", "rev-vdW-DF2": 0.44, "r²SCAN+rVV10": 0.45, "optB88-vdW": 0.44, "BEEF-vdW": 0.44}, {"member": "Si(111), with one H on each top Si atom", "note": "At 2.61 molecules per nm².", "rev-vdW-DF2": 0.0, "r²SCAN+rVV10": 0.02, "optB88-vdW": 0.0, "BEEF-vdW": 0.01}], "agreement": {"margin": 0.3, "all methods": {"on_each_member's_sign": {"agree": 1, "disagree": 0, "too_close_to_tell": 1}, "on_each_pair's_order": {"agree": 1, "disagree": 0}}, "r²SCAN+rVV10 against rev-vdW-DF2": {"on_each_member's_sign": {"agree": 1, "disagree": 0, "too_close_to_tell": 1}, "on_each_pair's_order": {"agree": 1, "disagree": 0}, "mean_difference": 0.015, "mean_absolute_difference_as_percent_of_the_mean_size": null, "mean_absolute_difference_in_changes_between_members_as_percent_of_their_mean_size": 2.3}, "optB88-vdW against rev-vdW-DF2": {"on_each_member's_sign": {"agree": 1, "disagree": 0, "too_close_to_tell": 1}, "on_each_pair's_order": {"agree": 1, "disagree": 0}, "mean_difference": 0.0, "mean_absolute_difference_as_percent_of_the_mean_size": null, "mean_absolute_difference_in_changes_between_members_as_percent_of_their_mean_size": 0.0}, "BEEF-vdW against rev-vdW-DF2": {"on_each_member's_sign": {"agree": 1, "disagree": 0, "too_close_to_tell": 1}, "on_each_pair's_order": {"agree": 1, "disagree": 0}, "mean_difference": 0.005, "mean_absolute_difference_as_percent_of_the_mean_size": null, "mean_absolute_difference_in_changes_between_members_as_percent_of_their_mean_size": 2.3}}}]}